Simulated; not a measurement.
{"property": "segregation of a dopant, solute or vacancy to a planar fault", "host": "AlN", "host_structure": "wurtzite", "fault": "inversion domain boundary of the type IDB* on (1 0 -1 0)", "guest": "Cd on a site of Al, at a charge of −1", "series": ["Guests on sites of Al at the inversion domain boundary of the type IDB* on (1 0 -1 0) in wurtzite AlN"], "definition": "A segregation energy is that of the cell with the guest at a site, less that with it at the reference, 9.0 Å from the fault's middle. A negative one means that the fault binds the guest. The two elements change places across the boundary, and one side is shifted by c/2, so that as built no like atoms bond. The cell has a uniform background of opposite charge, and no free carriers. The record is for this charge alone, which needn't be the stable one.", "method": "r²SCAN, with plane waves and PAW, in a fixed periodic cell of 336 sites, in which the faults lie 19 Å apart and the guest 9.3 Å from its images. The learned potential PET-MAD, which knows no charge, relaxed 24 starts, with the guest or its neighbours pushed off each site. r²SCAN relaxed every atom, from each ideal site, shaken and without symmetry. The plane waves faded out smoothly about a cutoff of 510 eV, with Gaussian smearing of 0.01 eV, and energies are taken to zero width. The k-mesh was 2×2×1, shifted off Γ. The DFT code's search for lower electronic states ran on each final structure, and included magnetic ones. HSE06 and PBEsol repeated the main sites as single points on r²SCAN's structures, at 480 and 480 eV. The structures were scaled by 1.002 for PBEsol, which brings the pure host to that functional's own volume. There is no spin–orbit coupling, and no vibration or temperature. Neighbours are listed out to 2.30 Å, or to 1.22 times the nearest one's distance if that is more.", "known_errors": "No segregation energy has been checked against a measurement. Wider or longer cells moved ten guests' energies by 0.003 eV (3%) on average, and at most by 0.019. A search with about three times the starts, and harder shakes, changed one of 32 cases drawn at random by over 0.01 eV: an interstitial H, by 0.08. None of those guests had a lone pair.", "segregation_energy_on_the_site_nearest_the_fault's_middle_eV": {"r2SCAN": -0.008, "HSE06": -0.01, "PBEsol": -0.022}, "agreement": "A method is within 0.01 of zero, so the sign is unsure. They span 0.014, or 105% of their mean size.", "lowest_site_near_the_fault": {"height_ang": -3.61, "segregation_energy_eV": {"r2SCAN": -0.047, "HSE06": -0.044, "PBEsol": -0.036}}, "sites": [{"height_ang": -0.94, "segregation_energy_eV": {"r2SCAN": -0.008, "HSE06": -0.01, "PBEsol": -0.022}, "r2SCAN": {"without_the_guest": {"neighbours_ang": "2 N at 1.874, 1 N at 1.883, 1 N at 1.921", "bader_charge_e": 2.5}, "neighbours_ang": "2 N at 2.126, 1 N at 2.157, 1 N at 2.322", "move_off_the_site_ang": 0.1, "bader_charge_e": 0.96, "gap_on_a_mesh_that_misses_the_band_edges_eV": 4.16}}, {"height_ang": -1.8, "segregation_energy_eV": {"r2SCAN": 0.278, "HSE06": 0.267, "PBEsol": 0.262}, "r2SCAN": {"without_the_guest": {"neighbours_ang": "2 N at 1.871, 1 N at 1.890, 1 N at 1.896", "bader_charge_e": 2.51}, "neighbours_ang": "2 N at 2.135, 1 N at 2.171, 1 N at 2.179", "move_off_the_site_ang": 0.03, "bader_charge_e": 0.99, "gap_on_a_mesh_that_misses_the_band_edges_eV": 4.2}}, {"height_ang": -3.61, "segregation_energy_eV": {"r2SCAN": -0.047, "HSE06": -0.044, "PBEsol": -0.036}, "r2SCAN": {"without_the_guest": {"neighbours_ang": "2 N at 1.887, 2 N at 1.895", "bader_charge_e": 2.5}, "neighbours_ang": "2 N at 2.159, 2 N at 2.180", "move_off_the_site_ang": 0.03, "bader_charge_e": 0.96, "gap_on_a_mesh_that_misses_the_band_edges_eV": 4.25}}, {"height_ang": -4.5, "segregation_energy_eV": {"r2SCAN": 0.02}, "r2SCAN": {"without_the_guest": {"neighbours_ang": "3 N at 1.888, 1 N at 1.901", "bader_charge_e": 2.5}, "neighbours_ang": "2 N at 2.158, 1 N at 2.169, 1 N at 2.183", "move_off_the_site_ang": 0.03, "bader_charge_e": 0.96, "gap_on_a_mesh_that_misses_the_band_edges_eV": 4.23}}, {"height_ang": -7.19, "segregation_energy_eV": {"r2SCAN": 0.004}, "r2SCAN": {"without_the_guest": {"neighbours_ang": "3 N at 1.888, 1 N at 1.900", "bader_charge_e": 2.5}, "neighbours_ang": "2 N at 2.159, 1 N at 2.168, 1 N at 2.182", "move_off_the_site_ang": 0.02, "bader_charge_e": 0.96, "gap_on_a_mesh_that_misses_the_band_edges_eV": 4.26}}, {"height_ang": 8.98, "role": "the reference", "stands_at_eV": 0.0, "r2SCAN": {"without_the_guest": {"neighbours_ang": "3 N at 1.888, 1 N at 1.900", "bader_charge_e": 2.5}, "neighbours_ang": "2 N at 2.159, 1 N at 2.168, 1 N at 2.182", "move_off_the_site_ang": 0.02, "bader_charge_e": 0.96, "gap_on_a_mesh_that_misses_the_band_edges_eV": 4.27}}], "clean_fault_r2SCAN": {"energy_mJ_per_m2": 245, "expansion_along_the_normal_ang": 0.029, "volume_for_each_site_ang3": 10.42}, "perfect_crystal_r2SCAN": {"space_group": "P6_3mc (186)", "unstrained_cell_to_which_the_indices_refer": {"a_ang": 3.107, "b_ang": 3.107, "c_ang": 4.979, "alpha": 90.0, "beta": 90.0, "gamma": 120.0}, "bulk_modulus_at_fixed_shape_and_sites_GPa": 211, "unstrained_gap_eV": 4.91}, "structures_r2SCAN": {"about": "The atoms are those nearest the guest, in Å from it, with z along the fault's normal.", "cell_ang": [[9.321, 0.0, 0.0], [0.0, 9.958, 0.0], [0.0, 0.0, 37.73]], "at_a_height_of_-0.94_ang": ["Cd 0.000 0.000 0.000", "N -1.772 0.585 -1.018", "N 1.772 0.585 -1.018", "N 0.000 -0.107 2.155", "N 0.000 -2.320 0.095", "Al 0.000 -1.966 1.921", "N 0.000 2.981 -0.027", "Al -1.581 2.416 -0.897", "Al 1.582 2.416 -0.897", "Al -3.122 -0.099 -0.012", "Al 3.123 -0.099 -0.012", "Al -1.581 -0.102 -2.700", "Al 1.581 -0.102 -2.699", "Al -1.552 -2.632 -0.846", "Al 1.552 -2.632 -0.846", "Al -1.564 0.557 2.796", "Al 1.565 0.557 2.796"], "at_the_reference": ["Cd 0.000 0.000 0.000", "N 1.754 -0.703 1.045", "N -1.754 -0.703 1.045", "N 0.000 -0.705 -2.050", "N 0.000 2.182 0.011", "Al 0.000 2.516 -1.797", "Al 1.564 2.517 0.920", "Al -1.564 2.517 0.920", "N 0.000 -3.105 0.010", "Al 3.117 -0.027 0.029", "Al -3.117 -0.027 0.029", "Al 0.000 -2.538 -1.811", "Al 1.573 -2.536 0.926", "Al -1.574 -2.536 0.926", "Al 1.557 -0.026 -2.719", "Al -1.558 -0.026 -2.719", "Al 1.579 -0.027 2.731", "Al -1.580 -0.027 2.731"]}, "run_times": ["r²SCAN relaxation of the perfect crystal, in the DFT code (4 atoms): 10 s on 8 vCPUs (AMD EPYC).", "a search of a boundary's structures on the learned potential PET-MAD (56 atoms): 50 s on 16 vCPUs (AMD EPYC).", "r²SCAN relaxation of a fault, with single points of it and of the perfect crystal, in the DFT code (56 atoms): 285 s on 16 vCPUs (AMD EPYC).", "a search of a guest's sites and forms on the learned potential PET-MAD (336 atoms): 166 s on 16 vCPUs (Intel Xeon).", "r²SCAN runs of the wide cell without a guest, in the DFT code, 2 runs (336 atoms): 16 to 100 s each on 16 vCPUs (AMD EPYC, AMD EPYC 9R45).", "r²SCAN relaxation and single point of a guest at one site, in the DFT code, 6 runs (336 atoms): 393 to 753 s each on 16 vCPUs (AMD EPYC, Intel Xeon, Intel Xeon 6975P-C).", "HSE06 single points on r²SCAN's structures, in the DFT code (336 atoms): 88 s on one H100.", "PBEsol search for the perfect crystal's volume, in the DFT code (4 atoms): 4 s on 8 vCPUs (AMD EPYC).", "PBEsol single points on r²SCAN's structures, in the DFT code, 4 runs (336 atoms): 170 to 575 s each on 16 vCPUs (AMD EPYC, Intel Xeon)."]}